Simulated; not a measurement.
{"material": "F-43m InAs(100) on Pnma BiCuS₂(001)", "family": "junctions of semiconductors and insulators", "design": {"substrate": "BiCuS2", "film": "InAs", "fit": 1}, "method": "One abrupt interface between two stoichiometric slabs in vacuum, at 0 K, with the film strained to the substrate. Indices are on the axes of each space group's standard setting. Each crystal was relaxed beforehand in r²SCAN+rVV10 in VASP. The learned potential PET-MAD ranked its faces and endings, and with D3 chose the arrangement, and but for magnetic metals and some other magnets set the film's thinning and inner displacements and each slab's far face, which DFT holds as they are. r²SCAN+rVV10 in our DFT code (PAW, 480 eV, dipole correction) relaxed up to 6 Å on each side of the interface, and the same atoms of each slab alone, for up to three pairs of endings. The values are those of the pair with the highest work of separation less the cost of its two cuts, which is the potential's less what the bare slabs gain in DFT. Band edges are those of the unstrained bulk crystals in HSE06, plus any spin–orbit shift, lined up by the atoms' potentials in each slab's middle, and followed to the interface along any field there. The spin–orbit shifts of BiCuS₂ and InAs are HSE06's own, on that build. They're how far the whole zone's edges move, against the mean potential, when the coupling is turned on.", "check_against_measurements": {"summary": "The valence offsets were compared with published measurements on 103 pairs, whatever face was measured, and the conduction offsets on 40, many of them derived from measured gaps. They were 0.91 and 0.93 eV off (root mean square). Half of the valence offsets were within 0.38 eV, but 19 missed by over 1 eV, and the worst by 3.9 eV. Sorted afterwards, those with a face that is said to be made neutral by a partly filled plane, or with a warning of a field, did no better than predicting no change, and those with a gap of over 6 eV were about 1.2 eV off. The work and the dipole are unchecked. About a fifth of the library was added after this comparison: most of its magnets, ordered alloys and semimetals, every crystal of over 24 atoms, and those with Pr, Nd or a noble gas.", "properties": {"valence offset": {"bar": "missed, with a mean error in a change of 0.92 eV, against a bar of 0.35 and 1.76 for predicting no change", "least_change_taken_as_resolved": "0.95 eV"}, "conduction offset": {"bar": "missed, with a mean error in a change of 0.70 eV, against a bar of 0.35 and 1.42 for predicting no change", "least_change_taken_as_resolved": "0.95 eV"}}}, "known_limit": "Our DFT code often warns that a k-mesh, which is shifted off Γ, lacks the crystal's symmetry. For 107 bulk crystals with that warning, the HSE06 gaps were within 0.1 eV of VASP's. Its effect on the slabs is untested.", "warnings": ["Nothing tests how far the two crystals would react in time, or whether this interface could be grown. Other faces, endings or oxygen contents can give very different values."], "caution": "Some of these results are doubtful; see the notes after them.", "substrate": {"formula": "BiCuS2", "space_group": "Pnma", "lattice_lengths_A": [6.179, 3.892, 14.384], "face": "(001)", "cells_in_the_ending": 1, "outer_planes_before_relaxing": "CuS, S at 1.2 Å, Bi at 1.7 Å", "on_the_relaxed_bare_face": "each element's outermost atom lies at a depth of 0.0 Å for S, 0.7 Å for Cu and 1.7 Å for Bi", "hse06_gap_eV": 1.08, "r2scan_rvv10_gap_without_spin_orbit_coupling_eV": 0.73, "spin_orbit_coupling_included": true, "bare_ionisation_energy_eV": 6.0, "bare_electron_affinity_eV": 4.92}, "film": {"formula": "InAs", "space_group": "F-43m", "lattice_lengths_A": [6.088, 6.088, 6.088], "face": "(100)", "cells_in_the_ending": 2, "outer_planes_before_relaxing": "In, As₂ at 1.5 Å", "on_the_relaxed_bare_face": "each element's outermost atom lies at a depth of 0.0 Å for In and 0.2 Å for As", "note": "The lattice lengths are the unstrained crystal's, and the bare levels the strained film's.", "hse06_gap_eV": 0.27, "r2scan_rvv10_gap_without_spin_orbit_coupling_eV": 0.12, "spin_orbit_coupling_included": true, "bare_ionisation_energy_eV": 4.71, "bare_electron_affinity_eV": 4.44}, "fit": "4 cells of InAs(100) on 3 of BiCuS₂(001), with [010] along [100], in 72.1 Å² and 160 atoms; the film is strained by +1.5% and −4.1% in the plane and +1.7% along its normal", "values": {"valence_offset_eV": null, "conduction_offset_eV": null, "work_of_separation_J_per_m2": 0.43, "shortest_distance_across_A": 2.44, "interface_dipole_eV": null, "alignment": null}, "standard_errors": {}, "definitions": {"valence_offset_eV": "The film's valence edge less the substrate's.", "conduction_offset_eV": "The film's conduction edge less the substrate's.", "work_of_separation_J_per_m2": "The energy to part the interface into two relaxed slabs, with the film still strained.", "shortest_distance_across_A": "The shortest distance between an atom of the substrate and one of the film.", "interface_dipole_eV": "How far joining raises the film's levels against the substrate's, from where a common vacuum level puts them."}, "search": ["the learned potential PET-MAD, with D3's dispersion, relaxed 32 placings of 2 pairs of endings, and has a work of separation of 0.47 J/m² for this one", "BiCuS₂ ends, before relaxing and in one cell of its face, in CuS, S at 1.2 Å, Bi at 1.7 Å", "InAs(100) is made neutral by a partly filled outer plane, and ends, before relaxing and in 2 cells of its face, in In, As₂ at 1.5 Å"], "other_endings": null, "bonding": "shortest distance across 2.44 Å (As–Cu, the film's atom first); contacts within 1.17 times their covalent radii and 0.7 Å of both atoms' shortest: As–Cu 2.8 per nm² at 2.44–2.54 Å, In–Cu 1.4 per nm² at 2.75 Å, In–S 1.4 per nm² at 2.79 Å", "structure": {"cell_A": [[0.0, 6.179, 0.0], [-11.675, 0.0, 0.0], [0.0, 0.0, 64.8]], "symbols": "S Cu S Bi Bi S Cu S S Cu S Bi Bi S Cu S S Cu S Bi Bi S Cu S S Cu S Bi Bi S Cu S S Cu S Bi Bi S Cu S S Cu S Bi Bi S Cu S S Cu S Bi Bi S Cu S S Cu S Bi Bi S Cu S S Cu S Bi Bi S Cu S S Cu S Bi Bi S Cu S S Cu S Bi Bi S Cu S S Cu S Bi Bi S Cu S In As As In In As As In In As As In In As As In In As As In In As As In In As As In In As As In In As As In In As As In In As As In In As As In In As As In In As As In In As As In In As As In", "substrate_atoms": 96, "positions_from_the_learned_potential_A": [[-4.86, 5.33, 6.66], [-4.86, 1.26, 7.36], [-6.81, 2.24, 7.84], [-6.81, 4.76, 8.36], [-4.87, 1.47, 10.34], [-4.86, 3.98, 10.82], [-6.81, 4.66, 11.88], [-6.81, 0.75, 11.99], [-6.81, 3.84, 14.01], [-6.81, 1.57, 14.12], [-4.86, 0.85, 15.17], [-4.86, 4.52, 15.71], [-6.81, 1.66, 17.49], [-6.81, 5.32, 18.02], [-4.86, 4.61, 19.07], [-4.86, 2.34, 19.18], [-4.86, 5.42, 21.2], [-4.86, 1.52, 21.32], [-6.81, 2.24, 22.37], [-6.81, 4.75, 22.9], [-4.86, 1.43, 24.68], [-4.86, 3.94, 25.21], [-6.81, 4.66, 26.26], [-6.81, 0.75, 26.38], [-6.81, 3.84, 28.39], [-6.81, 1.57, 28.51], [-4.89, 0.87, 29.5], [-4.86, 4.56, 30.05], [-6.81, 1.76, 31.82], [-6.89, 5.58, 32.91], [-4.89, 4.66, 32.92], [-4.78, 2.47, 33.33], [-0.97, 5.33, 6.66], [-0.97, 1.26, 7.36], [-2.92, 2.24, 7.84], [-2.92, 4.76, 8.36], [-0.98, 1.47, 10.34], [-0.97, 3.98, 10.82], [-2.92, 4.66, 11.88], [-2.92, 0.75, 11.99], [-2.92, 3.84, 14.01], [-2.92, 1.57, 14.12], [-0.97, 0.85, 15.17], [-0.97, 4.52, 15.71], [-2.92, 1.66, 17.49], [-2.92, 5.32, 18.02], [-0.97, 4.61, 19.07], [-0.97, 2.34, 19.18], [-0.97, 5.42, 21.2], [-0.97, 1.52, 21.32], [-2.92, 2.24, 22.37], [-2.92, 4.75, 22.9], [-0.97, 1.43, 24.68], [-0.97, 3.94, 25.21], [-2.92, 4.66, 26.26], [-2.92, 0.75, 26.38], [-2.92, 3.84, 28.39], [-2.92, 1.57, 28.51], [-0.93, 0.84, 29.53], [-0.99, 4.54, 30.14], [-2.91, 1.79, 31.64], [-2.88, 5.46, 32.3], [-1.29, 4.71, 33.9], [-1.15, 2.38, 33.55], [-8.76, 5.33, 6.66], [-8.75, 1.26, 7.36], [-10.7, 2.24, 7.84], [-10.7, 4.76, 8.36], [-8.76, 1.47, 10.34], [-8.76, 3.98, 10.82], [-10.7, 4.66, 11.88], [-10.7, 0.75, 11.99], [-10.7, 3.84, 14.01], [-10.7, 1.57, 14.12], [-8.76, 0.85, 15.17], [-8.76, 4.52, 15.71], [-10.7, 1.66, 17.49], [-10.7, 5.32, 18.02], [-8.76, 4.61, 19.07], [-8.76, 2.34, 19.18], [-8.76, 5.42, 21.2], [-8.76, 1.52, 21.32], [-10.7, 2.24, 22.37], [-10.7, 4.75, 22.9], [-8.76, 1.43, 24.68], [-8.76, 3.94, 25.21], [-10.7, 4.66, 26.26], [-10.7, 0.75, 26.38], [-10.7, 3.84, 28.39], [-10.7, 1.57, 28.51], [-8.78, 0.84, 29.59], [-8.77, 4.5, 30.04], [-10.69, 1.58, 32.13], [-10.9, 5.31, 32.92], [-9.09, 4.49, 34.01], [-8.64, 2.29, 33.72], [-3.9, 3.53, 58.14], [-8.0, 1.75, 58.0], [-5.63, 5.32, 57.99], [-3.9, 0.44, 56.4], [-6.82, 3.54, 56.34], [-8.29, 5.09, 54.81], [-5.34, 1.99, 54.81], [-9.74, 3.54, 53.27], [-6.82, 0.45, 53.27], [-8.28, 1.99, 51.72], [-5.36, 5.08, 51.72], [-9.74, 0.45, 50.17], [-6.82, 3.54, 50.17], [-8.28, 5.08, 48.63], [-5.36, 1.99, 48.63], [-3.9, 3.54, 47.08], [-6.82, 0.45, 47.08], [-8.28, 1.99, 45.53], [-5.36, 5.08, 45.53], [-9.74, 0.45, 43.98], [-6.82, 3.54, 43.98], [-8.28, 5.08, 42.44], [-5.36, 1.99, 42.44], [-3.9, 3.54, 40.89], [-6.82, 0.45, 40.89], [-8.25, 2.01, 39.4], [-5.36, 5.08, 39.32], [-3.95, 0.46, 37.72], [-6.85, 3.55, 37.78], [-8.6, 4.93, 36.31], [-5.21, 2.22, 36.21], [-7.06, 0.58, 35.4], [-9.74, 3.53, 58.14], [-2.16, 1.75, 58.0], [-11.47, 5.32, 57.99], [-9.73, 0.44, 56.4], [-0.98, 3.54, 56.34], [-2.45, 5.09, 54.81], [-11.18, 1.99, 54.81], [-3.9, 3.54, 53.27], [-0.98, 0.45, 53.27], [-2.44, 1.99, 51.72], [-11.2, 5.08, 51.72], [-3.9, 0.45, 50.17], [-0.98, 3.54, 50.17], [-2.44, 5.08, 48.63], [-11.2, 1.99, 48.63], [-9.74, 3.54, 47.08], [-0.98, 0.45, 47.08], [-2.44, 1.99, 45.53], [-11.2, 5.08, 45.53], [-3.9, 0.45, 43.98], [-0.98, 3.54, 43.98], [-2.44, 5.08, 42.44], [-11.2, 1.99, 42.44], [-9.74, 3.54, 40.89], [-0.98, 0.45, 40.89], [-2.45, 1.97, 39.32], [-11.24, 5.06, 39.39], [-9.79, 0.49, 37.92], [-1.0, 3.55, 37.77], [-2.59, 4.86, 36.03], [-10.82, 2.29, 36.34], [-0.88, 0.59, 35.63]], "relaxed_positions_A": [[-4.86, 5.33, 6.66], [-4.86, 1.26, 7.36], [-6.81, 2.24, 7.84], [-6.81, 4.76, 8.36], [-4.87, 1.47, 10.34], [-4.86, 3.98, 10.82], [-6.81, 4.66, 11.88], [-6.81, 0.75, 11.99], [-6.81, 3.84, 14.01], [-6.81, 1.57, 14.12], [-4.86, 0.85, 15.17], [-4.86, 4.52, 15.71], [-6.81, 1.66, 17.49], [-6.81, 5.32, 18.02], [-4.86, 4.61, 19.07], [-4.86, 2.34, 19.18], [-4.86, 5.42, 21.2], [-4.86, 1.52, 21.32], [-6.81, 2.24, 22.37], [-6.81, 4.75, 22.9], [-4.86, 1.43, 24.68], [-4.86, 3.94, 25.21], [-6.81, 4.66, 26.26], [-6.81, 0.75, 26.38], [-6.81, 3.84, 28.39], [-6.81, 1.57, 28.51], [-4.88, 0.87, 29.5], [-4.85, 4.56, 30.06], [-6.84, 1.72, 31.84], [-6.94, 5.45, 32.69], [-4.91, 4.6, 32.91], [-4.8, 2.41, 33.33], [-0.97, 5.33, 6.66], [-0.97, 1.26, 7.36], [-2.92, 2.24, 7.84], [-2.92, 4.76, 8.36], [-0.98, 1.47, 10.34], [-0.97, 3.98, 10.82], [-2.92, 4.66, 11.88], [-2.92, 0.75, 11.99], [-2.92, 3.84, 14.01], [-2.92, 1.57, 14.12], [-0.97, 0.85, 15.17], [-0.97, 4.52, 15.71], [-2.92, 1.66, 17.49], [-2.92, 5.32, 18.02], [-0.97, 4.61, 19.07], [-0.97, 2.34, 19.18], [-0.97, 5.42, 21.2], [-0.97, 1.52, 21.32], [-2.92, 2.24, 22.37], [-2.92, 4.75, 22.9], [-0.97, 1.43, 24.68], [-0.97, 3.94, 25.21], [-2.92, 4.66, 26.26], [-2.92, 0.75, 26.38], [-2.92, 3.84, 28.39], [-2.92, 1.57, 28.51], [-0.93, 0.84, 29.53], [-0.97, 4.54, 30.13], [-2.91, 1.76, 31.65], [-2.9, 5.43, 32.32], [-1.25, 4.69, 33.9], [-1.14, 2.38, 33.56], [-8.76, 5.33, 6.66], [-8.75, 1.26, 7.36], [-10.7, 2.24, 7.84], [-10.7, 4.76, 8.36], [-8.76, 1.47, 10.34], [-8.76, 3.98, 10.82], [-10.7, 4.66, 11.88], [-10.7, 0.75, 11.99], [-10.7, 3.84, 14.01], [-10.7, 1.57, 14.12], [-8.76, 0.85, 15.17], [-8.76, 4.52, 15.71], [-10.7, 1.66, 17.49], [-10.7, 5.32, 18.02], [-8.76, 4.61, 19.07], [-8.76, 2.34, 19.18], [-8.76, 5.42, 21.2], [-8.76, 1.52, 21.32], [-10.7, 2.24, 22.37], [-10.7, 4.75, 22.9], [-8.76, 1.43, 24.68], [-8.76, 3.94, 25.21], [-10.7, 4.66, 26.26], [-10.7, 0.75, 26.38], [-10.7, 3.84, 28.39], [-10.7, 1.57, 28.51], [-8.78, 0.84, 29.57], [-8.76, 4.52, 30.06], [-10.67, 1.58, 32.17], [-10.87, 5.3, 32.89], [-8.93, 4.55, 33.89], [-8.63, 2.29, 33.76], [-3.9, 3.56, 58.2], [-8.0, 1.78, 58.06], [-5.64, 5.35, 58.05], [-3.9, 0.47, 56.46], [-6.82, 3.56, 56.4], [-8.29, 5.11, 54.86], [-5.34, 2.02, 54.86], [-9.74, 3.57, 53.33], [-6.82, 0.48, 53.33], [-8.28, 2.02, 51.78], [-5.36, 5.11, 51.78], [-9.74, 0.48, 50.23], [-6.82, 3.57, 50.23], [-8.28, 5.11, 48.69], [-5.36, 2.02, 48.69], [-3.9, 3.57, 47.14], [-6.82, 0.48, 47.14], [-8.28, 2.02, 45.59], [-5.36, 5.11, 45.59], [-9.74, 0.48, 44.04], [-6.82, 3.57, 44.04], [-8.28, 5.11, 42.5], [-5.36, 2.02, 42.5], [-3.9, 3.57, 40.95], [-6.82, 0.48, 40.95], [-8.26, 2.03, 39.45], [-5.36, 5.12, 39.38], [-3.93, 0.49, 37.79], [-6.87, 3.6, 37.85], [-8.6, 4.95, 36.28], [-5.19, 2.28, 36.3], [-7.08, 0.71, 35.62], [-9.74, 3.56, 58.2], [-2.16, 1.78, 58.06], [-11.47, 5.35, 58.05], [-9.74, 0.47, 56.46], [-0.99, 3.56, 56.4], [-2.46, 5.11, 54.86], [-11.18, 2.02, 54.86], [-3.9, 3.57, 53.33], [-0.98, 0.48, 53.33], [-2.44, 2.02, 51.78], [-11.2, 5.11, 51.78], [-3.9, 0.48, 50.23], [-0.98, 3.57, 50.23], [-2.44, 5.11, 48.69], [-11.2, 2.02, 48.69], [-9.74, 3.57, 47.14], [-0.98, 0.48, 47.14], [-2.44, 2.02, 45.59], [-11.2, 5.11, 45.59], [-3.9, 0.48, 44.04], [-0.98, 3.57, 44.04], [-2.44, 5.11, 42.5], [-11.2, 2.02, 42.5], [-9.74, 3.57, 40.95], [-0.98, 0.48, 40.95], [-2.45, 2.01, 39.38], [-11.25, 5.08, 39.43], [-9.8, 0.5, 37.97], [-1.01, 3.57, 37.8], [-2.6, 4.88, 36.05], [-10.83, 2.31, 36.37], [-0.86, 0.58, 35.67]], "largest_force_eV_per_A": 0.019}, "notes_on_the_results": {"warnings": ["InAs's bare levels, and so the dipole, are those of its partly filled plane, and may be far from a real surface's. So may the line-up, where the crystals hardly bond.", "Alone, the slab of InAs has rearranged, moving an atom of In by 1.2 Å, much as in the joined cell. Its bare levels are that slab's, and the work is measured against it.", "The comparison with measurements had no search of the whole zone, and took every spin–orbit shift from r²SCAN, so it doesn't test how the edges of BiCuS₂ and InAs are found here."], "why_null": "Values of other_endings, valence_offset_eV, conduction_offset_eV, interface_dipole_eV and alignment that aren't known to be sound are left out."}, "run_times": ["structure search with the learned potential PET-MAD and D3 (160 atoms): 207 s on 16 vCPUs (Intel Xeon).", "r²SCAN+rVV10 potentials and edges of a bulk crystal in our DFT code, 2 runs (2 to 16 atoms): 4 to 9 s each on 16 vCPUs (AMD EPYC).", "HSE06 band edges of a bulk crystal in our DFT code (16 atoms): 8 s on 60 vCPUs (AMD EPYC).", "HSE06 band edges of a bulk crystal in our DFT code (2 atoms): 6 s on 16 vCPUs (AMD EPYC).", "r²SCAN+rVV10 relaxation of a slab in our DFT code, 5 runs (64 to 160 atoms): 160 to 1,965 s each on 16 vCPUs (AMD EPYC, Intel Xeon).", "r²SCAN+rVV10 single point of a slab in our DFT code, 5 runs (64 to 160 atoms): 58 to 521 s each on 16 vCPUs (AMD EPYC, Intel Xeon).", "HSE06 band edges of BiCuS₂, at listed points and over the zone, in our DFT code (16 atoms): 25 s on 16 vCPUs (AMD EPYC).", "HSE06 band edges of BiCuS₂ over the zone, without and with spin–orbit coupling, each started from r²SCAN, in our DFT code (16 atoms): 782 s on 16 vCPUs (Intel Xeon).", "HSE06 band edges of InAs, at listed points and over the zone, in our DFT code (2 atoms): 9 s on 16 vCPUs (AMD EPYC).", "HSE06 band edges of InAs over the zone, without and with spin–orbit coupling, each started from r²SCAN, in our DFT code (2 atoms): 99 s on 16 vCPUs (Intel Xeon)."]}